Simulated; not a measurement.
{"series": "Paramagnetic interstitials in 4H-SiC, at the charge -1", "what_changes": "what is there (a small v is a vacancy)", "about": "These values are gathered from the members' own records, and the series may have further members that aren't given here. A pair of members is compared in the methods that have both. The methods disagree on it if two put it in opposite orders, each by more than any stated margin, and it's otherwise too close to tell if one is within that margin. Signs are counted likewise. A percentage is null where the mean size is within the margin. Agreement between methods doesn't show that they're right.", "quantities": [{"quantity": "the principal hyperfine coupling of ¹³C, for the shell and along the axis where it's largest in HSE06, in MHz", "methods_and_checks": ["These are calculated by DFT in VASP, in HSE06, a dielectric-dependent PBE0, r²SCAN and PBEsol, all at HSE06's static structure, with no spin–orbit coupling. Even in the hybrids, a small isotropic part can be off by tens of per cent or more for that reason, as each record's tests on radicals show. Each cell has one k-point. For the same spin density a coupling goes as 1/S. Against measured couplings, HSE06's median error in size was 7% for nuclei other than transition-metal guests' own, which passed our check, and 39% for those, which missed it: d³ and d⁵ ions were too small, and the d⁷ and d⁸ ions of Co, Ni and Cu too large."], "members": [{"member": "C_i, S = 1/2", "HSE06": 173.0, "DD-PBE0": 162.0, "r²SCAN": 223.0, "PBEsol": 138.0}, {"member": "Fe_i, S = 1/2", "HSE06": -11.9, "DD-PBE0": -10.1, "r²SCAN": -7.09, "PBEsol": -7.85}, {"member": "O_i, S = 1/2", "note": "never the lowest charge; its spin is spread widely", "HSE06": 41.1, "DD-PBE0": 42.3, "r²SCAN": 39.3, "PBEsol": 44.7}, {"member": "Pt_i, S = 1/2", "HSE06": 44.8, "DD-PBE0": 42.4, "r²SCAN": 51.0, "PBEsol": 36.9}, {"member": "Ru_i, S = 1/2", "HSE06": 88.5, "DD-PBE0": 83.7, "r²SCAN": 114.0, "PBEsol": 74.8}, {"member": "Si_i, S = 1/2", "note": "never the lowest charge. In PBEsol this coupling differs between the one k-point and a mesh by 14% of the larger.", "HSE06": 36.7, "DD-PBE0": 35.4, "r²SCAN": 41.7, "PBEsol": 31.3}], "agreement": {"margin": 1.0, "all methods": {"on_each_member's_sign": {"agree": 6, "disagree": 0}, "on_each_pair's_order": {"agree": 13, "disagree": 2}}, "DD-PBE0 against HSE06": {"on_each_member's_sign": {"agree": 6, "disagree": 0}, "on_each_pair's_order": {"agree": 14, "disagree": 0, "too_close_to_tell": 1}, "mean_difference": -2.75, "mean_absolute_difference_as_percent_of_the_mean_size": 5.7, "mean_absolute_difference_in_changes_between_members_as_percent_of_their_mean_size": 7.7}, "r²SCAN against HSE06": {"on_each_member's_sign": {"agree": 6, "disagree": 0}, "on_each_pair's_order": {"agree": 14, "disagree": 1}, "mean_difference": 15.0, "mean_absolute_difference_as_percent_of_the_mean_size": 23.6, "mean_absolute_difference_in_changes_between_members_as_percent_of_their_mean_size": 29.7}, "PBEsol against HSE06": {"on_each_member's_sign": {"agree": 6, "disagree": 0}, "on_each_pair's_order": {"agree": 14, "disagree": 1}, "mean_difference": -9.06, "mean_absolute_difference_as_percent_of_the_mean_size": 17.6, "mean_absolute_difference_in_changes_between_members_as_percent_of_their_mean_size": 23.0}}}, {"quantity": "the principal hyperfine coupling of ²⁹Si, for the shell and along the axis where it's largest in HSE06, in MHz", "methods_and_checks": ["These are calculated by DFT in VASP, in HSE06, a dielectric-dependent PBE0, r²SCAN and PBEsol, all at HSE06's static structure, with no spin–orbit coupling. Even in the hybrids, a small isotropic part can be off by tens of per cent or more for that reason, as each record's tests on radicals show. Each cell has one k-point. For the same spin density a coupling goes as 1/S. Against measured couplings, HSE06's median error in size was 7% for nuclei other than transition-metal guests' own, which passed our check, and 39% for those, which missed it: d³ and d⁵ ions were too small, and the d⁷ and d⁸ ions of Co, Ni and Cu too large."], "members": [{"member": "C_i, S = 1/2", "HSE06": -120.0, "DD-PBE0": -120.0, "r²SCAN": -122.0, "PBEsol": -120.0}, {"member": "Fe_i, S = 1/2", "note": "In PBEsol this coupling differs between the one k-point and a mesh by 12% of the larger.", "HSE06": -28.5, "DD-PBE0": -28.3, "r²SCAN": -28.9, "PBEsol": -27.8}, {"member": "O_i, S = 1/2", "note": "never the lowest charge; its spin is spread widely. In PBEsol this coupling differs between the one k-point and a mesh by 18% of the larger.", "HSE06": -150.0, "DD-PBE0": -143.0, "r²SCAN": -153.0, "PBEsol": -131.0}, {"member": "Pt_i, S = 1/2", "HSE06": -419.0, "DD-PBE0": -397.0, "r²SCAN": -419.0, "PBEsol": -350.0}, {"member": "Ru_i, S = 1/2", "note": "In PBEsol this coupling differs between the one k-point and a mesh by 13% of the larger.", "HSE06": -42.3, "DD-PBE0": -44.2, "r²SCAN": -49.9, "PBEsol": -47.8}, {"member": "Si_i, S = 1/2", "note": "never the lowest charge", "HSE06": -315.0, "DD-PBE0": -293.0, "r²SCAN": -335.0, "PBEsol": -246.0}], "agreement": {"margin": 1.0, "all methods": {"on_each_member's_sign": {"agree": 6, "disagree": 0}, "on_each_pair's_order": {"agree": 15, "disagree": 0}}, "DD-PBE0 against HSE06": {"on_each_member's_sign": {"agree": 6, "disagree": 0}, "on_each_pair's_order": {"agree": 15, "disagree": 0}, "mean_difference": 8.22, "mean_absolute_difference_as_percent_of_the_mean_size": 4.9, "mean_absolute_difference_in_changes_between_members_as_percent_of_their_mean_size": 6.9}, "r²SCAN against HSE06": {"on_each_member's_sign": {"agree": 6, "disagree": 0}, "on_each_pair's_order": {"agree": 15, "disagree": 0}, "mean_difference": -5.5, "mean_absolute_difference_as_percent_of_the_mean_size": 3.1, "mean_absolute_difference_in_changes_between_members_as_percent_of_their_mean_size": 4.4}, "PBEsol against HSE06": {"on_each_member's_sign": {"agree": 6, "disagree": 0}, "on_each_pair's_order": {"agree": 15, "disagree": 0}, "mean_difference": 25.4, "mean_absolute_difference_as_percent_of_the_mean_size": 15.2, "mean_absolute_difference_in_changes_between_members_as_percent_of_their_mean_size": 21.3}}}]}